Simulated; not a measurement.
{"series": "Zr at the Σ3 (112)[1-10] symmetric tilt boundary of bcc metals", "what_changes": "the host", "about": "These values are gathered from the members' own records, and the series may have further members that aren't given here. A pair of members is compared in the methods that have both. The methods disagree on it if two put it in opposite orders, each by more than any stated margin, and it's otherwise too close to tell if one is within that margin. Signs are counted likewise. A percentage is null where the mean size is within the margin. Agreement between methods doesn't show that they're right.", "quantities": [{"quantity": "segregation energy, in eV: the guest's lowest form at the boundary less its lowest in the bulk, so negative where it's bound", "methods_and_checks": ["r²SCAN relaxations, from a learned potential's search, with the other methods as single points on those structures, scaled to their own lattices. They're at 0 K, with one guest in a small periodic cell. In our tests on 14 cases in metals, twice the area moved the lowest segregation energy by 0.04 eV on average (6% of the mean size, and at most 0.20 eV), and the change in the work of separation by 0.05 eV on average (5% of the mean size, and at most 0.39 eV). Harder searches on other potentials found a form over 0.05 eV lower, in the bulk or at the boundary, in none of 40 random cases, and on the faces in 1 of 40. This sort missed its lab check, of segregation energies in metals. Differences between guests' enthalpies in one metal were off by 0.43 eV, or 139% of their measured size. The median of three of our higher-energy boundaries stood for a polycrystal. Ours is the lowest site's energy at 0 K, while a measurement is made hot, and averages over many sites."], "members": [{"member": "Mo", "r²SCAN": -0.06, "PBEsol": -0.02, "RPBE": -0.04}, {"member": "W", "r²SCAN": -0.07, "PBEsol": -0.02, "RPBE": -0.04}], "agreement": {"margin": 0.05, "all methods": {"on_each_member's_sign": {"agree": 0, "disagree": 0, "too_close_to_tell": 2}, "on_each_pair's_order": {"agree": 0, "disagree": 0, "too_close_to_tell": 1}}, "PBEsol against r²SCAN": {"on_each_member's_sign": {"agree": 0, "disagree": 0, "too_close_to_tell": 2}, "on_each_pair's_order": {"agree": 0, "disagree": 0, "too_close_to_tell": 1}, "mean_difference": 0.045, "mean_absolute_difference_as_percent_of_the_mean_size": 69.2, "mean_absolute_difference_in_changes_between_members_as_percent_of_their_mean_size": null}, "RPBE against r²SCAN": {"on_each_member's_sign": {"agree": 0, "disagree": 0, "too_close_to_tell": 2}, "on_each_pair's_order": {"agree": 0, "disagree": 0, "too_close_to_tell": 1}, "mean_difference": 0.025, "mean_absolute_difference_as_percent_of_the_mean_size": 38.5, "mean_absolute_difference_in_changes_between_members_as_percent_of_their_mean_size": null}}}, {"quantity": "change in the ideal work of separation, in eV for each guest, when the boundary is parted into two free faces, with the guest in its lowest form on or just under either face", "methods_and_checks": ["r²SCAN relaxations, from a learned potential's search, with the other methods as single points on those structures, scaled to their own lattices. They're at 0 K, with one guest in a small periodic cell. In our tests on 14 cases in metals, twice the area moved the lowest segregation energy by 0.04 eV on average (6% of the mean size, and at most 0.20 eV), and the change in the work of separation by 0.05 eV on average (5% of the mean size, and at most 0.39 eV). Harder searches on other potentials found a form over 0.05 eV lower, in the bulk or at the boundary, in none of 40 random cases, and on the faces in 1 of 40. This sort passed its lab check, of the sign of a guest's effect on cohesion in metals. Most of those measurements are loose, and the size of the change is unchecked."], "members": [{"member": "Mo", "r²SCAN": -0.96, "PBEsol": -0.99, "RPBE": -0.84}, {"member": "W", "r²SCAN": -1.47, "PBEsol": -1.4, "RPBE": -1.29}], "agreement": {"margin": 0.05, "all methods": {"on_each_member's_sign": {"agree": 2, "disagree": 0}, "on_each_pair's_order": {"agree": 1, "disagree": 0}}, "PBEsol against r²SCAN": {"on_each_member's_sign": {"agree": 2, "disagree": 0}, "on_each_pair's_order": {"agree": 1, "disagree": 0}, "mean_difference": 0.02, "mean_absolute_difference_as_percent_of_the_mean_size": 4.1, "mean_absolute_difference_in_changes_between_members_as_percent_of_their_mean_size": 19.6}, "RPBE against r²SCAN": {"on_each_member's_sign": {"agree": 2, "disagree": 0}, "on_each_pair's_order": {"agree": 1, "disagree": 0}, "mean_difference": 0.15, "mean_absolute_difference_as_percent_of_the_mean_size": 12.3, "mean_absolute_difference_in_changes_between_members_as_percent_of_their_mean_size": 11.8}}}]}